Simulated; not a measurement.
{"subject": "Diffusion of Re along the coincidence interface of Mo(110) with Ti-terminated TiN(111)", "series": ["Solutes and the host's own atoms diffusing along the coincidence interface of Mo(110) with Ti-terminated TiN(111), in which the moving element changes", "Diffusion of Re along interfaces of Mo (bcc), in which the liner or cap changes"], "method": "Plane-wave PAW r²SCAN, at a cutoff of 510 eV, with no spin–orbit coupling, zero-point energy, tunnelling or entropy. The periodic cell has 175 sites and one defect, 7.7 Å from its images. Its size is fixed, as are the atoms at its second interface, 13.5 Å away through the Mo and 9.6 Å on the other side. The perfect crystal's cell has 128 sites, and meshes that are about as dense. A learned potential proposed the defect's forms and the hops between them, some of several atoms at once, from 4.5 Å into the Mo, where heights are negative, to 1.0 Å beyond the interface. The guest wasn't tried on the sites of the TiN or inside that, where it may lie lower. An optimiser of ours then relaxed on r²SCAN's forces the forms that might be lowest, and the forms and saddles of the lowest routes, aiming at 0.03 eV/Å, on 4 k-points and with a Gaussian smearing of 0.25 eV. Those runs had no spin. It passed by those of the host's hops that the potential, corrected by the case's DFT results, put about 0.3 eV or more under their route's top. For some lesser hop it found only a path that stays under the route's top, and no saddle. Hops in which atoms pass from site to site in a ring round the cell were left out. Each relaxed hop was traced from end to end, in steps that move no atom by more than about 1 Å, so a short one may have no points but its ends and its top. No frequencies were calculated. Each energy is a single point on 24 k-points, with a search for lower electronic states, extrapolated from a smearing of 0.15 eV. There the program solves a few k-points and interpolates to the rest, and the search's trials take a coarser mesh. The other methods are such single points on r²SCAN's deciding structures, on 24 k-points, scaled to their own volume of Mo: PBEsol (480 eV, lengths × 0.9932) and RPBE (480 eV, lengths × 1.008). Lengths, charges and moments are r²SCAN's. A route is a chain of hops that carries Re on without end, at least partly along the named direction, and its migration barrier is its highest point over that defect's lowest form. A guest and its vacancy or extra atom travel together, within about half the cell's width, so routes on which they part are left out. Each activation energy counts from the lowest state in its own cell, so where the interface binds the mover it can have a higher one than the crystal and still carry more. An activation energy adds the cost of forming that defect from the lowest state of Re in the same cell, with the host's atoms taken from or given to the perfect crystal.", "known_errors": "In random cases without a gap, a second search, twice as hard and on another potential, changed the easiest direction's value by 0.03 eV on average (2% of the mean value), and by over 0.1 eV in 4 of 32, and the other direction's by 0.02 eV on average (1% of the mean value), and by over 0.1 eV in 3 of 32. In tests, mostly of metals' grain boundaries, a new search in a cell of about twice the area changed the easiest direction's value by 0.15 eV on average (8% of the mean value), and by over 0.1 eV in 7 of 12, and the other direction's by 0.13 eV on average (6% of the mean value), and by over 0.1 eV in 3 of 11. One ordered boundary or interface at 0 K isn't a real one, which is more disordered and has many routes.", "lab_check": "This sort missed its lab check, of activation energies along wires' interfaces. Differences between liners or caps were off by 0.39 eV, or 128% of their measured size. Real liners and caps are often amorphous, and ours are crystals.", "clean_interface": {"method": "r²SCAN", "surface_cells_of_wire_and_partner": [14, 13], "angle_between_their_shortest_lattice_vectors_deg": 0.8, "wire_strain_percent": 0, "partner_principal_strains_percent": [0.2, -2.7], "wire_thickness_A": 13.5, "partner_thickness_A": 9.7, "wire_atoms_in_a_full_layer": 14, "wire_atoms_added_at_the_interface": 0, "wires_outer_layers": [{"atoms": 14, "spacing_from_the_partners_first_layer_A": 2.35}], "pairs_across_the_interface": {"Mo-N": {"shortest_A": 3.59}, "Mo-Ti": {"shortest_A": 2.71, "within_3.77_A": {"pairs_per_nm2": 51.9, "mean_A": 3.07}}}, "work_of_separation_J_m2": 5.09, "work_of_parting_one_layer_within_the_wire_J_m2": 6.05, "found_by": "learned potentials' searches over translations and the number of the wire's atoms, with the lowest forms relaxed in r²SCAN. The orientation and termination were chosen, and the interface was kept sharp."}, "doubts": ["Some of these results are doubtful; see the notes after them."], "in_the_perfect_crystal": [{"defect": "Re on a site", "searched": {"PET-MAD": {"starts": 5, "forms": 1}, "r²SCAN": {"forms": 1}}, "forms": [{"form": "A", "Re": {"neighbours_A": {"Mo": [2.72, 2.72, 2.72, 2.72, 2.72, 2.73, 2.73, 2.73, 3.14, 3.14, 3.14, 3.14, 3.14, 3.14]}, "next_atom_beyond_those_A": 4.45, "Voronoi_volume_A3": 15.6, "from_the_nearest_Mo_site_A": 0.0, "Bader_charge_e": -0.83}, "over_the_lowest_form_eV": {"r²SCAN": 0.0}}], "lowest_form_over_the_lowest_state_of_Re_here_eV": {"r²SCAN": 0.0, "PBEsol": 0.0, "RPBE": 0.0}}, {"defect": "Re in place of Mo, with one Mo vacancy", "searched": {"PET-MAD": {"starts": 25, "forms": 7, "paths": 17}, "r²SCAN": {"forms": 2, "paths": 1}}, "forms": [{"form": "A", "Re": {"neighbours_A": {"Mo": [2.69, 2.69, 2.69, 2.69, 2.75, 2.75, 2.75, 2.75, 3.14, 3.14, 3.14, 3.14, 3.18]}, "next_atom_beyond_those_A": 4.4, "Voronoi_volume_A3": 15.8, "from_the_nearest_Mo_site_A": 0.04, "Bader_charge_e": -0.88}, "emptiest_Mo_site_before_it_was_emptied": {"neighbours_A": {"Mo": [2.73, 2.73, 2.73, 2.73, 2.73, 2.73, 2.73, 2.73, 3.15, 3.15, 3.15, 3.15, 3.15, 3.15]}, "next_atom_beyond_those_A": 4.46, "Voronoi_volume_A3": 15.6}, "nearest_atom_to_that_site_now_A": 2.7, "Re_to_that_A": 3.11, "over_the_lowest_form_eV": {"r²SCAN": 0.0}}, {"form": "B", "Re": {"neighbours_A": {"Mo": [2.69, 2.7, 2.7, 2.7, 2.72, 2.72, 2.72, 3.13, 3.13, 3.13, 3.14, 3.14, 3.14]}, "next_atom_beyond_those_A": 4.44, "Voronoi_volume_A3": 16.9, "from_the_nearest_Mo_site_A": 0.01, "Bader_charge_e": -0.75}, "emptiest_Mo_site_before_it_was_emptied": {"neighbours_A": {"Mo": [2.73, 2.73, 2.73, 2.73, 2.73, 2.73, 2.73, 2.73, 3.15, 3.15, 3.15, 3.15, 3.15, 3.15]}, "next_atom_beyond_those_A": 4.46, "Voronoi_volume_A3": 15.6}, "nearest_atom_to_that_site_now_A": 2.7, "Re_to_that_A": 2.74, "over_the_lowest_form_eV": {"r²SCAN": 0.05}}], "lowest_form_over_the_lowest_state_of_Re_here_eV": {"r²SCAN": 2.89, "PBEsol": 2.83, "RPBE": 2.61}, "main_hops": [{"hop": 1, "between_forms": ["B", "B"], "atoms_that_move_A": [["Re", 2.75]], "Re_at_the_top": {"neighbours_A": {"Mo": [2.65, 2.65, 2.65, 2.65, 2.65, 2.65]}, "next_atom_beyond_those_A": 3.36, "Voronoi_volume_A3": 19.0, "Bader_charge_e": -0.56}, "top_over_its_two_ends_eV": {"r²SCAN": [1.63, 1.63]}, "top_over_the_lowest_form_eV": {"r²SCAN": 1.68}}], "lowest_route_in_any_direction": {"hops_in_a_repeat": 5, "repeat_A": 2.74, "highest_hop": 1, "migration_barrier_eV": {"r²SCAN": 1.68, "PBEsol": 1.49, "RPBE": 1.44}}}, {"defect": "Re as an interstitial, or on a site beside an interstitial Mo atom", "not_calculated": "The learned potential put this defect's forms, and any routes that it found, over 1 eV above another's."}], "at_the_interface": [{"defect": "Re on a site", "searched": {"PET-MAD": {"starts": 44, "forms": 28}, "r²SCAN": {"forms": 14}}, "forms": [{"form": "A", "Re": {"height_A": -1.16, "neighbours_A": {"Mo": [2.67, 2.71, 2.72, 2.74, 2.74, 2.74, 3.09, 3.13, 3.14, 3.15], "Ti": [2.71, 2.89, 3.08]}, "next_atom_beyond_those_A": 3.8, "Voronoi_volume_A3": 15.9, "from_the_nearest_Mo_site_A": 0.01, "Bader_charge_e": -1.25}, "over_the_lowest_form_eV": {"r²SCAN": 0.0}}, {"form": "B", "Re": {"height_A": -1.13, "neighbours_A": {"Mo": [2.71, 2.72, 2.72, 2.74, 2.76, 2.76], "Ti": [2.73, 2.73]}, "next_atom_beyond_those_A": 3.08, "Voronoi_volume_A3": 15.8, "from_the_nearest_Mo_site_A": 0.02, "Bader_charge_e": -1.27}, "over_the_lowest_form_eV": {"r²SCAN": 0.03}}], "lowest_form_over_the_lowest_state_of_Re_here_eV": {"r²SCAN": 0.0, "PBEsol": 0.0, "RPBE": 0.0}}, {"defect": "Re in place of Mo, with one Mo vacancy", "searched": {"PET-MAD": {"starts": 312, "forms": 286, "paths": 425}, "r²SCAN": {"forms": 39, "paths": 20, "further_tops_looked_at": 14}}, "forms": [{"form": "A", "Re": {"height_A": -1.15, "neighbours_A": {"Mo": [2.65, 2.68, 2.72, 2.74, 2.75, 2.76, 3.09, 3.1, 3.16], "Ti": [2.66, 2.86, 3.23]}, "next_atom_beyond_those_A": 3.57, "Voronoi_volume_A3": 16.1, "from_the_nearest_Mo_site_A": 0.06, "Bader_charge_e": -1.29}, "emptiest_Mo_site_before_it_was_emptied": {"height_A": -1.21, "neighbours_A": {"Mo": [2.68, 2.68, 2.69, 2.71, 2.74, 2.75, 3.12, 3.14, 3.19, 3.22], "Ti": [2.73, 3.05, 3.12]}, "next_atom_beyond_those_A": 3.61, "Voronoi_volume_A3": 16.2}, "nearest_atom_to_that_site_now_A": 2.6, "Re_to_that_A": 3.2, "over_the_lowest_form_eV": {"r²SCAN": 0.0}}, {"form": "B", "Re": {"height_A": -1.18, "neighbours_A": {"Mo": [2.69, 2.69, 2.69, 2.71, 2.72, 2.75, 3.08, 3.15, 3.18], "Ti": [2.72, 2.9, 3.25]}, "next_atom_beyond_those_A": 3.59, "Voronoi_volume_A3": 16.3, "from_the_nearest_Mo_site_A": 0.07, "Bader_charge_e": -1.26}, "emptiest_Mo_site_before_it_was_emptied": {"height_A": -1.2, "neighbours_A": {"Mo": [2.66, 2.69, 2.71, 2.71, 2.73, 2.75, 3.13, 3.14, 3.15, 3.22], "Ti": [2.72, 3.0, 3.15]}, "next_atom_beyond_those_A": 3.6, "Voronoi_volume_A3": 16.1}, "nearest_atom_to_that_site_now_A": 2.62, "Re_to_that_A": 3.28, "over_the_lowest_form_eV": {"r²SCAN": 0.03}}, {"form": "C", "Re": {"height_A": -1.16, "neighbours_A": {"Mo": [2.66, 2.66, 2.71, 2.73, 2.75, 2.76, 3.09, 3.1, 3.16], "Ti": [2.66, 2.92, 3.17]}, "next_atom_beyond_those_A": 3.58, "Voronoi_volume_A3": 16.1, "from_the_nearest_Mo_site_A": 0.12, "Bader_charge_e": -1.28}, "emptiest_Mo_site_before_it_was_emptied": {"height_A": -1.19, "neighbours_A": {"Mo": [2.68, 2.7, 2.72, 2.73, 2.74, 2.76, 3.12, 3.15, 3.2, 3.22], "Ti": [2.74, 2.94, 3.27]}, "next_atom_beyond_those_A": 3.61, "Voronoi_volume_A3": 16.4}, "nearest_atom_to_that_site_now_A": 2.51, "Re_to_that_A": 3.28, "over_the_lowest_form_eV": {"r²SCAN": 0.07}}, {"form": "D", "Re": {"height_A": -1.16, "neighbours_A": {"Mo": [2.65, 2.69, 2.69, 2.73, 2.76, 3.04, 3.11, 3.14, 3.18], "Ti": [2.67, 2.82, 3.28]}, "next_atom_beyond_those_A": 3.58, "Voronoi_volume_A3": 17.4, "from_the_nearest_Mo_site_A": 0.06, "Bader_charge_e": -1.19}, "emptiest_Mo_site_before_it_was_emptied": {"height_A": -1.18, "neighbours_A": {"Mo": [2.67, 2.71, 2.72, 2.72, 2.74, 2.76, 3.12, 3.13, 3.16, 3.19], "Ti": [2.71, 2.9, 3.24]}, "next_atom_beyond_those_A": 3.59, "Voronoi_volume_A3": 16.1}, "nearest_atom_to_that_site_now_A": 2.6, "Re_to_that_A": 2.79, "over_the_lowest_form_eV": {"r²SCAN": 0.2}}, {"form": "E", "Re": {"height_A": -1.17, "neighbours_A": {"Mo": [2.66, 2.66, 2.67, 2.71, 2.73, 3.12, 3.13, 3.13, 3.18], "Ti": [2.7, 2.89, 3.17]}, "next_atom_beyond_those_A": 3.57, "Voronoi_volume_A3": 17.5, "from_the_nearest_Mo_site_A": 0.06, "Bader_charge_e": -1.16}, "emptiest_Mo_site_before_it_was_emptied": {"height_A": -1.17, "neighbours_A": {"Mo": [2.68, 2.71, 2.72, 2.74, 2.75, 2.76, 3.09, 3.13, 3.15, 3.17], "Ti": [2.71, 2.83, 3.32]}, "next_atom_beyond_those_A": 3.59, "Voronoi_volume_A3": 16.0}, "nearest_atom_to_that_site_now_A": 2.63, "Re_to_that_A": 2.67, "over_the_lowest_form_eV": {"r²SCAN": 0.31}}, {"form": "F", "Re": {"height_A": -1.18, "neighbours_A": {"Mo": [2.66, 2.67, 2.69, 2.72, 2.73, 3.11, 3.15, 3.19, 3.2], "Ti": [2.68, 2.9, 3.19]}, "next_atom_beyond_those_A": 3.57, "Voronoi_volume_A3": 17.4, "from_the_nearest_Mo_site_A": 0.11, "Bader_charge_e": -1.16}, "emptiest_Mo_site_before_it_was_emptied": {"height_A": -1.17, "neighbours_A": {"Mo": [2.68, 2.71, 2.72, 2.74, 2.75, 2.76, 3.09, 3.13, 3.15, 3.17], "Ti": [2.71, 2.83, 3.32]}, "next_atom_beyond_those_A": 3.59, "Voronoi_volume_A3": 16.0}, "nearest_atom_to_that_site_now_A": 2.61, "Re_to_that_A": 2.71, "over_the_lowest_form_eV": {"r²SCAN": 0.33}}, {"form": "G", "Re": {"height_A": -1.25, "neighbours_A": {"Mo": [2.64, 2.65, 2.67, 2.68, 2.7, 2.78, 3.12, 3.19, 3.21], "Ti": [2.74, 3.03, 3.19]}, "next_atom_beyond_those_A": 3.64, "Voronoi_volume_A3": 16.3, "from_the_nearest_Mo_site_A": 0.09, "Bader_charge_e": -1.2}, "emptiest_Mo_site_before_it_was_emptied": {"height_A": -3.39, "neighbours_A": {"Mo": [2.66, 2.72, 2.72, 2.73, 2.73, 2.73, 2.74, 2.76, 3.12, 3.14, 3.14, 3.14, 3.15, 3.15]}, "next_atom_beyond_those_A": 4.38, "Voronoi_volume_A3": 15.5}, "nearest_atom_to_that_site_now_A": 2.65, "Re_to_that_A": 3.04, "over_the_lowest_form_eV": {"r²SCAN": 0.42}}], "lowest_form_over_the_lowest_state_of_Re_here_eV": {"r²SCAN": 2.78, "PBEsol": 2.76, "RPBE": 2.52}, "main_hops": [{"hop": 1, "between_forms": ["D", "E"], "atoms_that_move_A": [["Re", 2.73]], "Re_at_the_top": {"height_A": -1.06, "neighbours_A": {"Mo": [2.56, 2.72, 2.72, 2.75], "Ti": [2.7, 2.84, 2.86]}, "next_atom_beyond_those_A": 3.23, "Voronoi_volume_A3": 19.2, "Bader_charge_e": -1.16}, "top_over_its_two_ends_eV": {"r²SCAN": [1.24, 1.13]}, "top_over_the_lowest_form_eV": {"r²SCAN": 1.44}}, {"hop": 2, "between_forms": ["G", "F"], "atoms_that_move_A": [["Mo", 2.72]], "Mo_at_the_top": {"height_A": -1.96, "neighbours_A": {"Re": [2.62], "Mo": [2.63, 2.65, 2.7, 2.73, 2.77, 3.11, 3.13], "Ti": [3.18]}, "next_atom_beyond_those_A": 3.63, "Voronoi_volume_A3": 19.1, "Bader_charge_e": 0.07}, "top_over_its_two_ends_eV": {"r²SCAN": [1.11, 1.2]}, "top_over_the_lowest_form_eV": {"r²SCAN": 1.53}}], "lowest_route_along_[-111]": {"hops_in_a_repeat": 18, "repeat_A": {"[-111]": 7.28, "[1-12]": 2.57}, "highest_hop": 2, "migration_barrier_eV": {"r²SCAN": 1.53, "PBEsol": 1.39, "RPBE": 1.33}}, "lowest_route_along_[1-12]": {"hops_in_a_repeat": 18, "repeat_A": {"[-111]": 7.28, "[1-12]": 2.57}, "highest_hop": 2, "migration_barrier_eV": {"r²SCAN": 1.53, "PBEsol": 1.39, "RPBE": 1.33}}}, {"defect": "Re as an interstitial, or on a site beside an interstitial Mo atom", "searched": {"PET-MAD": {"starts": 336, "forms": 128, "paths": 931}, "r²SCAN": {"forms": 33, "paths": 13, "further_tops_looked_at": 18}}, "forms": [{"form": "A", "Re": {"height_A": -1.09, "neighbours_A": {"Mo": [2.41, 2.49, 2.52, 2.54, 2.9, 2.91, 2.94], "Ti": [2.65, 2.93]}, "next_atom_beyond_those_A": 3.2, "Voronoi_volume_A3": 15.0, "from_the_nearest_Mo_site_A": 0.52, "Bader_charge_e": -1.15}, "Mo_atom_farthest_off_a_site": {"height_A": -0.99, "neighbours_A": {"Mo": [2.27, 2.36, 2.6, 2.74, 2.74], "Ti": [2.69, 2.74]}, "next_atom_beyond_those_A": 2.93, "Voronoi_volume_A3": 14.8, "from_the_nearest_Mo_site_A": 1.15}, "Re_to_that_A": 3.94, "host_atoms_well_off_their_sites": 2, "over_the_lowest_form_eV": {"r²SCAN": 0.0}}, {"form": "B", "Re": {"height_A": -1.12, "neighbours_A": {"Mo": [2.4, 2.5, 2.53, 2.56, 2.83, 2.9, 2.97], "Ti": [2.62, 3.03]}, "next_atom_beyond_those_A": 3.15, "Voronoi_volume_A3": 15.0, "from_the_nearest_Mo_site_A": 0.46, "Bader_charge_e": -1.14}, "Mo_atom_farthest_off_a_site": {"height_A": -1.13, "neighbours_A": {"Mo": [2.29, 2.34, 2.6, 2.88], "Re": [2.56], "Ti": [2.83, 2.89]}, "next_atom_beyond_those_A": 2.94, "Voronoi_volume_A3": 14.9, "from_the_nearest_Mo_site_A": 1.17}, "Re_to_that_A": 2.56, "host_atoms_well_off_their_sites": 2, "over_the_lowest_form_eV": {"r²SCAN": 0.02}}, {"form": "C", "Re": {"height_A": -1.01, "neighbours_A": {"Mo": [2.27, 2.35, 2.55, 2.69, 2.78], "Ti": [2.72, 2.74]}, "next_atom_beyond_those_A": 2.94, "Voronoi_volume_A3": 14.6, "from_the_nearest_Mo_site_A": 1.18, "Bader_charge_e": -1.24}, "host_atoms_well_off_their_sites": 1, "over_the_lowest_form_eV": {"r²SCAN": 0.03}}, {"form": "D", "Re": {"height_A": -1.12, "neighbours_A": {"Mo": [2.43, 2.53, 2.53, 2.55, 2.82, 2.85, 2.97], "Ti": [2.73, 2.9]}, "next_atom_beyond_those_A": 3.18, "Voronoi_volume_A3": 15.1, "from_the_nearest_Mo_site_A": 0.45, "Bader_charge_e": -1.11}, "Mo_atom_farthest_off_a_site": {"height_A": -1.15, "neighbours_A": {"Mo": [2.24, 2.33, 2.52, 2.61], "Ti": [2.81]}, "next_atom_beyond_those_A": 2.88, "Voronoi_volume_A3": 14.7, "from_the_nearest_Mo_site_A": 1.19}, "Re_to_that_A": 4.02, "host_atoms_well_off_their_sites": 2, "over_the_lowest_form_eV": {"r²SCAN": 0.06}}, {"form": "E", "Re": {"height_A": -1.11, "neighbours_A": {"Mo": [2.26, 2.33, 2.52, 2.62, 2.85], "Ti": [2.77, 2.86]}, "next_atom_beyond_those_A": 2.91, "Voronoi_volume_A3": 14.6, "from_the_nearest_Mo_site_A": 1.2, "Bader_charge_e": -1.11}, "host_atoms_well_off_their_sites": 1, "over_the_lowest_form_eV": {"r²SCAN": 0.09}}, {"form": "F", "Re": {"height_A": -1.2, "neighbours_A": {"Mo": [2.5, 2.53, 2.66, 2.75, 2.81, 2.97], "Ti": [2.86, 2.87]}, "next_atom_beyond_those_A": 3.18, "Voronoi_volume_A3": 16.5, "from_the_nearest_Mo_site_A": 0.05, "Bader_charge_e": -1.08}, "Mo_atom_farthest_off_a_site": {"height_A": -0.79, "neighbours_A": {"Mo": [2.33, 2.35, 2.42, 2.5, 2.67], "Ti": [2.52, 2.66]}, "next_atom_beyond_those_A": 3.17, "Voronoi_volume_A3": 13.7, "from_the_nearest_Mo_site_A": 1.31}, "Re_to_that_A": 3.52, "host_atoms_well_off_their_sites": 2, "over_the_lowest_form_eV": {"r²SCAN": 0.51}}], "lowest_form_over_the_lowest_state_of_Re_here_eV": {"r²SCAN": 4.76, "PBEsol": 4.74, "RPBE": 4.51}, "main_hops": [{"hop": 1, "between_forms": ["one that isn't listed", "one that isn't listed"], "atoms_that_move_A": [["Mo", 1.5], ["Mo", 1.49], ["Re", 0.89]], "Re_at_the_top": {"height_A": -1.11, "neighbours_A": {"Mo": [2.35, 2.43, 2.59, 2.6, 2.74, 2.97], "Ti": [2.77, 2.91]}, "next_atom_beyond_those_A": 3.07, "Voronoi_volume_A3": 15.1, "Bader_charge_e": -1.17}, "top_over_the_lowest_form_eV": {"r²SCAN": 0.61}}, {"hop": 2, "between_forms": ["E", "F"], "atoms_that_move_A": [["Mo", 1.74], ["Re", 1.18], ["Mo", 1.14], ["Mo", 0.99]], "Re_at_the_top": {"height_A": -1.19, "neighbours_A": {"Mo": [2.43, 2.46, 2.7, 2.74, 2.76, 2.99], "Ti": [2.8, 2.93]}, "next_atom_beyond_those_A": 3.08, "Voronoi_volume_A3": 16.1, "Bader_charge_e": -1.08}, "top_over_its_two_ends_eV": {"r²SCAN": [0.53, 0.12]}, "top_over_the_lowest_form_eV": {"r²SCAN": 0.62}}, {"hop": 3, "between_forms": ["B", "F"], "atoms_that_move_A": [["Mo", 2.0], ["Mo", 1.95], ["Mo", 1.58], ["Mo", 1.21]], "Mo_at_the_top": {"height_A": -0.87, "neighbours_A": {"Mo": [2.29, 2.37, 2.37, 2.65], "Ti": [2.58, 2.69], "Re": [2.71]}, "next_atom_beyond_those_A": 3.09, "Voronoi_volume_A3": 14.1, "Bader_charge_e": -0.69}, "top_over_its_two_ends_eV": {"r²SCAN": [0.7, 0.21]}}], "lowest_route_along_[-111]": {"highest_hop": 3}, "lowest_route_along_[1-12]": {"highest_hop": 3}}], "result": {"in the perfect crystal": {"carried_in_r²SCAN_by": "Re in place of Mo, with one Mo vacancy", "activation_energy_eV": {"r²SCAN": 4.57, "PBEsol": 4.31, "RPBE": 4.05}}, "along [-111]": {"carried_in_r²SCAN_by": "Re in place of Mo, with one Mo vacancy", "activation_energy_eV": {"r²SCAN": 4.31, "PBEsol": 4.15, "RPBE": 3.84}}, "along [1-12]": {"carried_in_r²SCAN_by": "Re in place of Mo, with one Mo vacancy", "activation_energy_eV": {"r²SCAN": 4.31, "PBEsol": 4.15, "RPBE": 3.84}}, "segregation_energy_eV_negative_if_bound": {"r²SCAN": -0.32, "PBEsol": -0.3, "RPBE": -0.29}, "easiest_top_over_the_lowest_state_in_the_perfect_crystal_eV": {"r²SCAN": 3.99, "PBEsol": 3.85, "RPBE": 3.55}, "easiest_direction_less_the_perfect_crystal_eV": {"r²SCAN": -0.26, "PBEsol": -0.17, "RPBE": -0.21}, "agreement": "The methods agree on the sign. In r²SCAN, PBEsol and RPBE the activation energy is lower along the interface. They span 0.09 eV, or 35% of the largest.", "with_the_segregation_energy_counted": {"about": "That difference plus the segregation energy is the change in the activation energy of the flux of Re, while it's dilute and in equilibrium with the perfect crystal. A strongly bound one soon fills its sites, and then gains less.", "easiest_direction_less_the_perfect_crystal_eV": {"r²SCAN": -0.58, "PBEsol": -0.47, "RPBE": -0.5}, "agreement": "The methods agree on the sign. In r²SCAN, PBEsol and RPBE that flux has a lower activation energy along the interface. They span 0.11 eV, or 19% of the largest."}, "log10_rates": {"about": "The common logarithm of (kT/h) exp(−E/kT), per second, with that activation energy as E. The prefactor is assumed, and entropies and correlation are left out, so it may be off by a few powers of ten.", "at_100_C": {"easiest direction": {"r²SCAN": -45.3, "PBEsol": -43.2, "RPBE": -39.0, "spread": 6.3}, "perfect crystal": {"r²SCAN": -48.8, "PBEsol": -45.3, "RPBE": -41.8, "spread": 7.0}}, "at_400_C": {"easiest direction": {"r²SCAN": -19.1, "PBEsol": -17.9, "RPBE": -15.6, "spread": 3.5}, "perfect crystal": {"r²SCAN": -21.1, "PBEsol": -19.1, "RPBE": -17.2, "spread": 3.9}}}}, "structures": {"of": "Re in place of Mo, with one Mo vacancy, at the interface, relaxed in r²SCAN", "cell_A": [[7.2762, 2.5725, 0.0], [-1.819, 12.8626, 0.0], [1.4082, 1.3979, 23.1221]], "interface_at_z_A": 11.56, "symbols": "N N N N N N N N N N N N N Ti Ti Ti Ti Ti Ti Ti Ti Ti Ti Ti Ti Ti Mo Mo Mo Mo Mo Mo Mo Mo Mo Mo Mo Mo Mo Mo Ti Ti Ti Ti Ti Ti Ti Ti Ti Ti Ti Ti Ti N N N N N N N N N N N N N Ti Ti Ti Ti Ti Ti Ti Ti Ti Ti Ti Ti Ti N N N N N N N N N N N N N Ti Ti Ti Ti Ti Ti Ti Ti Ti Ti Ti Ti Ti Mo Mo Mo Mo Mo Mo Mo Mo Mo Mo Mo Mo Mo Mo Mo Mo Mo Mo Mo Mo Mo Mo Mo Mo Mo Mo Mo Mo Mo Mo Mo Mo Mo Mo Mo Mo Mo Mo Mo Mo Mo Mo Mo Mo Mo Mo Mo Mo Mo Mo Mo Mo Mo Mo Mo Mo Mo Mo Mo Mo Mo Mo Mo Mo Mo Mo Mo Mo Re", "lowest_form_A": [[0.02, 13.75, 18.85], [1.5, 11.16, 18.86], [6.19, 3.46, 18.85], [5.85, 13.73, 18.86], [7.36, 11.15, 18.87], [1.68, 6.02, 18.86], [2.94, 13.74, 18.85], [4.42, 11.15, 18.86], [5.99, 8.58, 18.86], [7.6, 6.03, 18.85], [3.03, 8.58, 18.87], [4.64, 6.02, 18.85], [3.26, 3.46, 18.85], [1.85, 2.61, 20.04], [1.47, 12.88, 20.05], [6.18, 5.19, 20.03], [5.85, 15.46, 20.05], [-0.0, 10.3, 20.05], [1.55, 7.74, 20.03], [4.77, 2.6, 20.05], [4.37, 12.88, 20.05], [5.86, 10.31, 20.04], [7.5, 7.76, 20.02], [2.92, 10.3, 20.05], [4.52, 7.74, 20.02], [3.21, 5.19, 20.02], [-0.44, 14.19, 22.39], [3.23, 3.9, 22.43], [2.43, 6.52, 22.39], [1.53, 9.12, 22.4], [0.56, 11.66, 22.37], [5.93, 3.9, 22.41], [5.13, 6.5, 22.4], [4.26, 9.12, 22.4], [3.32, 11.68, 22.38], [2.31, 14.2, 22.38], [7.82, 6.48, 22.42], [6.98, 9.1, 22.39], [6.07, 11.69, 22.39], [5.07, 14.22, 22.37], [4.39, 12.91, 12.74], [5.98, 10.32, 12.74], [1.39, 12.89, 12.72], [2.99, 10.31, 12.67], [4.66, 7.75, 12.74], [6.18, 5.17, 12.72], [0.04, 10.3, 12.75], [1.7, 7.74, 12.75], [3.27, 5.17, 12.72], [4.71, 2.58, 12.71], [0.34, 5.18, 12.73], [1.8, 2.6, 12.72], [5.78, 15.46, 12.72], [2.94, 12.04, 13.86], [4.51, 9.48, 13.89], [0.0, 12.02, 13.93], [1.58, 9.47, 13.9], [3.17, 6.91, 13.9], [4.7, 4.32, 13.92], [5.89, 12.03, 13.93], [0.22, 6.9, 13.91], [1.77, 4.33, 13.92], [3.25, 1.74, 13.92], [6.11, 6.91, 13.91], [7.61, 4.32, 13.93], [4.36, 14.6, 13.94], [2.91, 13.74, 15.11], [4.44, 11.18, 15.1], [-0.02, 13.75, 15.13], [1.52, 11.18, 15.11], [3.08, 8.62, 15.12], [4.63, 6.05, 15.13], [5.85, 13.74, 15.14], [0.13, 8.61, 15.13], [1.7, 6.05, 15.13], [3.22, 3.46, 15.13], [6.03, 8.62, 15.13], [7.57, 6.04, 15.13], [6.14, 3.46, 15.13], [1.48, 12.88, 16.39], [3.0, 10.32, 16.38], [5.83, 15.46, 16.39], [0.07, 10.31, 16.39], [1.63, 7.74, 16.38], [3.2, 5.17, 16.38], [4.4, 12.88, 16.39], [5.95, 10.32, 16.38], [7.52, 7.75, 16.38], [1.79, 2.6, 16.38], [4.58, 7.74, 16.38], [6.13, 5.17, 16.38], [4.72, 2.6, 16.39], [1.47, 14.6, 17.65], [2.98, 12.02, 17.64], [7.63, 4.32, 17.66], [0.05, 12.02, 17.65], [1.56, 9.44, 17.64], [3.12, 6.88, 17.64], [4.4, 14.6, 17.65], [5.9, 12.01, 17.65], [7.45, 9.44, 17.64], [1.75, 4.31, 17.64], [4.5, 9.44, 17.64], [6.07, 6.88, 17.64], [4.69, 4.32, 17.65], [4.6, 14.11, 1.48], [0.96, 1.24, 1.5], [0.06, 3.82, 1.53], [6.45, 8.96, 1.5], [5.52, 11.55, 1.47], [1.87, 14.1, 1.49], [2.78, 3.82, 1.53], [1.9, 6.39, 1.52], [0.98, 8.97, 1.48], [0.06, 11.54, 1.47], [5.5, 3.82, 1.51], [4.62, 6.39, 1.53], [3.72, 8.97, 1.49], [2.79, 11.54, 1.47], [3.7, 12.82, 3.72], [5.52, 15.39, 3.72], [6.44, 5.1, 3.74], [5.52, 7.68, 3.73], [4.61, 10.25, 3.71], [0.97, 12.82, 3.72], [1.89, 2.53, 3.73], [0.97, 5.1, 3.74], [0.06, 7.68, 3.72], [-0.85, 10.25, 3.72], [4.62, 2.52, 3.74], [3.71, 5.1, 3.74], [2.78, 7.68, 3.73], [1.89, 10.25, 3.72], [2.79, 11.54, 5.95], [4.62, 14.1, 5.97], [5.53, 3.81, 5.98], [4.61, 6.39, 5.97], [3.71, 8.96, 5.95], [0.07, 11.53, 5.96], [0.99, 1.23, 5.98], [0.07, 3.81, 5.97], [6.43, 8.97, 5.96], [5.52, 11.54, 5.94], [1.9, 14.1, 5.97], [2.8, 3.81, 5.98], [1.88, 6.39, 5.97], [0.98, 8.97, 5.96], [1.9, 10.25, 8.18], [3.74, 12.83, 8.19], [4.65, 2.52, 8.22], [3.7, 5.09, 8.21], [2.76, 7.68, 8.18], [-0.82, 10.26, 8.18], [5.56, 15.4, 8.2], [6.44, 5.1, 8.21], [5.5, 7.67, 8.18], [4.58, 10.27, 8.17], [1.05, 12.8, 8.21], [1.91, 2.52, 8.22], [0.96, 5.09, 8.2], [0.04, 7.67, 8.15], [0.9, 8.95, 10.39], [2.03, 14.08, 10.4], [2.79, 3.78, 10.41], [1.8, 6.34, 10.38], [5.47, 11.59, 10.36], [5.56, 3.81, 10.42], [4.54, 6.36, 10.39], [3.64, 8.93, 10.39], [0.22, 11.58, 10.38], [1.05, 1.24, 10.41], [7.3, 6.36, 10.4], [6.35, 8.93, 10.38], [4.74, 14.13, 10.41]], "top_of_the_easiest_route_A": [[0.02, 13.75, 18.85], [1.5, 11.16, 18.86], [6.19, 3.46, 18.85], [5.85, 13.73, 18.86], [7.36, 11.15, 18.87], [1.68, 6.02, 18.86], [2.94, 13.74, 18.85], [4.42, 11.15, 18.86], [5.99, 8.58, 18.86], [7.6, 6.03, 18.85], [3.03, 8.58, 18.87], [4.64, 6.02, 18.85], [3.26, 3.46, 18.85], [1.85, 2.61, 20.04], [1.47, 12.88, 20.05], [6.18, 5.19, 20.03], [5.85, 15.46, 20.05], [-0.0, 10.3, 20.05], [1.55, 7.74, 20.03], [4.77, 2.6, 20.05], [4.37, 12.88, 20.05], [5.86, 10.31, 20.04], [7.5, 7.76, 20.02], [2.92, 10.3, 20.05], [4.52, 7.74, 20.02], [3.21, 5.19, 20.02], [-0.44, 14.19, 22.39], [3.23, 3.9, 22.43], [2.43, 6.52, 22.39], [1.53, 9.12, 22.4], [0.56, 11.66, 22.37], [5.93, 3.9, 22.41], [5.13, 6.5, 22.4], [4.26, 9.12, 22.4], [3.32, 11.68, 22.38], [2.31, 14.2, 22.38], [7.82, 6.48, 22.42], [6.98, 9.1, 22.39], [6.07, 11.69, 22.39], [5.07, 14.22, 22.37], [4.44, 12.84, 12.76], [6.06, 10.3, 12.76], [1.48, 12.85, 12.67], [3.09, 10.29, 12.76], [4.7, 7.74, 12.74], [6.18, 5.16, 12.72], [0.12, 10.28, 12.76], [1.75, 7.73, 12.74], [3.27, 5.15, 12.7], [4.72, 2.58, 12.71], [0.35, 5.17, 12.73], [1.78, 2.59, 12.71], [5.8, 15.42, 12.73], [2.98, 12.02, 13.92], [4.58, 9.46, 13.92], [0.06, 12.02, 13.9], [1.63, 9.45, 13.92], [3.2, 6.88, 13.91], [4.71, 4.29, 13.91], [5.94, 12.02, 13.94], [0.26, 6.89, 13.91], [1.78, 4.31, 13.91], [3.27, 1.72, 13.86], [6.13, 6.88, 13.92], [7.62, 4.3, 13.92], [4.38, 14.58, 13.92], [2.93, 13.73, 15.1], [4.5, 11.17, 15.14], [0.02, 13.74, 15.1], [1.55, 11.17, 15.12], [3.11, 8.6, 15.14], [4.65, 6.02, 15.12], [5.88, 13.74, 15.13], [0.17, 8.6, 15.14], [1.72, 6.02, 15.13], [3.24, 3.44, 15.1], [6.06, 8.6, 15.13], [7.58, 6.02, 15.12], [6.17, 3.44, 15.12], [1.49, 12.88, 16.38], [3.03, 10.31, 16.4], [5.84, 15.46, 16.38], [0.09, 10.31, 16.39], [1.65, 7.73, 16.39], [3.21, 5.16, 16.38], [4.42, 12.88, 16.39], [5.97, 10.31, 16.39], [7.54, 7.73, 16.38], [1.8, 2.59, 16.38], [4.6, 7.73, 16.38], [6.14, 5.16, 16.38], [4.73, 2.59, 16.38], [1.47, 14.6, 17.65], [2.98, 12.02, 17.65], [7.64, 4.31, 17.65], [0.05, 12.02, 17.65], [1.57, 9.44, 17.65], [3.13, 6.87, 17.64], [4.4, 14.59, 17.65], [5.91, 12.01, 17.65], [7.46, 9.44, 17.64], [1.75, 4.31, 17.64], [4.51, 9.43, 17.65], [6.08, 6.88, 17.64], [4.7, 4.31, 17.65], [4.58, 14.11, 1.48], [0.94, 1.25, 1.5], [0.04, 3.82, 1.53], [6.42, 8.97, 1.5], [5.5, 11.55, 1.47], [1.84, 14.11, 1.49], [2.76, 3.82, 1.53], [1.87, 6.4, 1.52], [0.96, 8.98, 1.48], [0.03, 11.55, 1.48], [5.48, 3.82, 1.51], [4.59, 6.4, 1.53], [3.69, 8.98, 1.49], [2.76, 11.55, 1.47], [3.66, 12.84, 3.72], [5.48, 15.41, 3.72], [6.4, 5.11, 3.74], [5.48, 7.7, 3.73], [4.57, 10.28, 3.72], [0.93, 12.84, 3.72], [1.85, 2.54, 3.74], [0.93, 5.12, 3.73], [0.02, 7.7, 3.72], [-0.88, 10.28, 3.72], [4.57, 2.54, 3.74], [3.67, 5.12, 3.74], [2.75, 7.7, 3.72], [1.85, 10.27, 3.71], [2.71, 11.57, 5.96], [4.57, 14.13, 5.95], [5.48, 3.84, 5.96], [4.54, 6.41, 5.96], [3.64, 8.99, 5.96], [0.01, 11.56, 5.95], [0.94, 1.25, 5.99], [-0.0, 3.84, 5.96], [6.36, 8.98, 5.96], [5.45, 11.56, 5.95], [1.82, 14.11, 6.01], [2.73, 3.84, 5.96], [1.81, 6.41, 5.96], [0.91, 8.99, 5.95], [1.78, 10.34, 8.17], [3.65, 12.86, 8.17], [4.61, 2.62, 8.12], [3.62, 5.13, 8.18], [2.68, 7.72, 8.18], [-0.91, 10.28, 8.15], [5.53, 15.41, 8.2], [6.36, 5.14, 8.19], [5.42, 7.7, 8.18], [4.51, 10.28, 8.16], [1.8, 2.59, 8.2], [0.88, 5.13, 8.19], [-0.04, 7.71, 8.17], [0.8, 8.96, 10.4], [1.49, 13.71, 9.6], [2.68, 3.79, 10.38], [1.72, 6.35, 10.38], [5.36, 11.55, 10.4], [4.49, 14.13, 10.36], [5.42, 3.78, 10.39], [4.45, 6.36, 10.39], [3.52, 8.94, 10.39], [-0.08, 11.56, 10.38], [0.84, 1.28, 10.41], [7.19, 6.38, 10.4], [6.26, 8.93, 10.38], [2.65, 11.49, 10.38]]}, "notes_on_the_results": {"doubts": ["For Re as an interstitial, or on a site beside an interstitial Mo atom, at the interface: its highest hop along [-111] moves 4 atoms at once, by 6.7 Å in all, in a cell only 7.7 Å wide, so its barrier may depend on that width.", "For Re as an interstitial, or on a site beside an interstitial Mo atom, at the interface: its highest hop along [1-12] moves 4 atoms at once, by 6.7 Å in all, in a cell only 7.7 Å wide, so its barrier may depend on that width."]}, "run_times": ["search for forms and paths on the learned potential PET-MAD, 26 runs (127 to 176 atoms): 3 to 3,025 s each on 8 vCPUs (AMD EPYC, Intel Xeon).", "search for forms and paths on the learned potential PET-MAD, 2 runs (174 to 176 atoms): 2,634 to 10,997 s each on 16 vCPUs (AMD EPYC).", "force constants on the learned potential PET-MAD, from which DFT's optimiser starts, 30 runs (174 to 176 atoms): 38 to 314 s each on 8 vCPUs (AMD EPYC, Intel Xeon).", "r²SCAN relaxations of forms, paths and saddles in the DFT code, 34 runs (174 to 176 atoms): 28 to 356 s each on one H100.", "r²SCAN single point, with a search for lower electronic states, in the DFT code, 24 runs (127 to 176 atoms): 37 to 70 s each on one H100.", "PBEsol stresses of the perfect crystal, for its lattice, in the DFT code (1 atoms): 5 s on 16 vCPUs (AMD EPYC).", "PBEsol single point, with a search for lower electronic states, in the DFT code, 12 runs (127 to 176 atoms): 28 to 57 s each on one H100.", "RPBE stresses of the perfect crystal, for its lattice, in the DFT code (1 atoms): 4 s on 16 vCPUs (AMD EPYC).", "RPBE single point, with a search for lower electronic states, in the DFT code, 12 runs (127 to 176 atoms): 21 to 40 s each on one H100.", "r²SCAN single point, with a search for lower electronic states, in the DFT code (175 atoms): 56 s on one H200.", "PBEsol single point, with a search for lower electronic states, in the DFT code (175 atoms): 27 s on one H200.", "RPBE single point, with a search for lower electronic states, in the DFT code (175 atoms): 27 s on one H200.", "r²SCAN relaxations of forms, paths and saddles in the DFT code, 4 runs (127 to 128 atoms): 371 to 1,207 s each on 8 vCPUs (AMD EPYC 9755).", "r²SCAN single point, with a search for lower electronic states, in the DFT code (128 atoms): 387 s on 16 vCPUs (AMD EPYC).", "PBEsol single point, with a search for lower electronic states, in the DFT code (128 atoms): 217 s on 16 vCPUs (AMD EPYC).", "RPBE single point, with a search for lower electronic states, in the DFT code (128 atoms): 160 s on 16 vCPUs (AMD EPYC)."]}